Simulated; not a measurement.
{"material": "I4₁md NbAs(001) on I4₁/a AgTcO₄(001)", "family": "metals on semiconductors and insulators", "design": {"substrate": "AgTcO4", "film": "NbAs", "fit": 1}, "method": "One abrupt interface between two stoichiometric slabs in vacuum, at 0 K, with the film strained to the substrate. The bulk runs that line the slabs up are on that build too, but HSE06's edges are from an earlier one, and keep the places that they have there against the middle of r²SCAN+rVV10's gap. Indices are on the axes of each space group's standard setting. Each crystal was relaxed beforehand in r²SCAN+rVV10 in VASP. The learned potential PET-MAD ranked its faces and endings, and with D3 chose the arrangement, and but for magnetic metals and some other magnets set the film's thinning and inner displacements and each slab's far face, which DFT holds as they are. On earlier builds of our DFT code (PAW, 480 eV, dipole correction), r²SCAN+rVV10 first relaxed up to 6 Å on each side of the interface, and the same atoms of each slab alone, for up to three pairs of endings. The reported pair is the one that then had the highest work of separation less the cost of its two cuts, which is the potential's less what the bare slabs gain in DFT. The (001) of NbAs is cut with its metal outermost. Wherever its bare slab's outer plane isn't yet wholly of As, the method starts that slab again with its outer bilayer slid and turned over, so that each Nb lies over an atom of As in the next bilayer, and each As over one of Nb. The film is then joined to the substrate again. PET-MAD, with D3, tries 48 placings of the two relaxed slabs as rigid bodies, though not with the film mirrored, which would differ here, and r²SCAN+rVV10 relaxes the best. That cell ends 1.56 J/m² above the first, so the first is reported. In the reported joined cell, NbAs's outer plane is still wholly of Nb. The other bare slab is the search's own, and may not be its lowest. Band edges are those of the unstrained bulk crystals in HSE06, plus any spin–orbit shift, lined up by the atoms' potentials in each slab's middle, and followed to the interface along any field there. The spin–orbit shifts of AgTcO₄ are from r²SCAN in VASP.", "check_against_measurements": {"summary": "The barriers were compared with published measurements on 249 pairs, whatever face was measured and with a pair's two barriers related by its measured gap, and were 0.45 eV off for electrons and 0.53 for holes (root mean square), with the largest misses on wide gaps. Their differences between two substrates under one metal beat predicting none, though for electrons only narrowly without the gaps of over 5 eV, but those between two metals on one substrate didn't: they were 0.44 eV off against 0.38, though 70% of those measured at 0.2 eV or more had the right sign. The works were compared with those of 62 pairs, mostly from liquid drops on ceramics or glass and then raised by 28% (the median by which the solid metals' calculated surface energies exceed their liquids' measured surface tensions), and were 0.76 J/m² too high on average, most of all on nitrides, SiC and diamond, and their differences were worse than predicting none (1.04 against 0.54 J/m²). The dipole is unchecked. Where two metals' barriers were calculated to differ by 0.65 eV or more, the measured difference was typically a third of that, so a ranking of metals is the calculation's, and may not hold in real contacts. The 25 electron barriers that were calculated at 0.6 eV or less, with 1.5 eV or more for holes, were 0.5 eV too low on average. About a fifth of the library was added after this comparison: most of its magnets, ordered alloys and semimetals, every crystal of over 24 atoms, and those with Pr, Nd or a noble gas. Eleven electron barriers with those metals, seven of them Cr's, were then 0.77 eV off, or 0.43 without Cr on BN, which was 2.2 eV too low. Three more were stopped unfinished.", "properties": {"electron barrier": {"bar": "missed, with an error in a change of substrate of 0.63 eV, against a bar of 0.40 and 1.31 for predicting no change", "least_change_taken_as_resolved": "0.65 eV"}, "hole barrier": {"bar": "missed, with an error in a change of substrate of 0.80 eV, against a bar of 0.40 and 1.71 for predicting no change", "least_change_taken_as_resolved": "0.8 eV"}}, "failed": {"a barrier's change between two metals on one substrate": "an error of 0.44 eV, against a bar of 0.40 and 0.38 for predicting no change", "work of separation": "an error in a change of 1.04 J/m², against a bar of 0.45 and 0.54 for predicting no change"}}, "known_limit": "Against measurements of liquid metals on crystals with a gap, this method's works of separation did worse than predicting no change. They are those of ideal, clean faces, and can be many times the measured ones, above all on diamond, SiC and nitrides. Our DFT code often warns that a k-mesh, which is shifted off Γ, lacks the crystal's symmetry. For 107 bulk crystals with that warning, the HSE06 gaps were within 0.1 eV of VASP's. Its effect on the slabs is untested.", "warnings": ["Nothing tests how far the two crystals would react in time, or whether this interface could be grown. Other faces, endings or oxygen contents can give very different values."], "caution": "Some of these results are doubtful; see the notes after them.", "substrate": {"formula": "AgTcO4", "space_group": "I4_1/a", "lattice_lengths_A": [5.227, 5.227, 11.446], "face": "(001)", "cells_in_the_ending": 1, "outer_planes_before_relaxing": "O₂, AgTc at 1.0 Å, O₂ at 1.9 Å, O₂ at 2.9 Å", "on_the_relaxed_bare_face": "each element's outermost atom lies at a depth of 0.0 Å for O, 1.0 Å for Tc and 1.1 Å for Ag", "hse06_gap_eV": 2.5, "r2scan_rvv10_gap_without_spin_orbit_coupling_eV": 1.58, "spin_orbit_coupling_included": true, "bare_ionisation_energy_eV": 7.89, "bare_electron_affinity_eV": 5.39}, "film": {"formula": "NbAs", "space_group": "I4_1md", "lattice_lengths_A": [3.454, 3.454, 11.718], "face": "(001)", "cells_in_the_ending": 1, "outer_planes_before_relaxing": "Nb, As at 1.0 Å, Nb at 2.9 Å", "on_the_relaxed_bare_face": "each element's outermost atom lies at a depth of 0.0 Å for As and 1.1 Å for Nb", "note": "The lattice lengths are the unstrained crystal's, and the bare levels the strained film's.", "bare_work_function_eV": 4.38}, "fit": "5 cells of NbAs(001) on 2 of AgTcO₄(001), with [120] along [110], in 54.6 Å² and 136 atoms; the film is strained by −4.3% and −4.3% in the plane and +4.8% along its normal", "values": {"electron_barrier_eV": 0.11, "hole_barrier_eV": 2.4, "work_of_separation_J_per_m2": 2.0, "shortest_distance_across_A": 2.01, "interface_dipole_eV": -1.11}, "standard_errors": {"electron_barrier_eV": 0.2, "hole_barrier_eV": 0.2, "interface_dipole_eV": 0.2}, "definitions": {"electron_barrier_eV": "The substrate's conduction edge less the Fermi level.", "hole_barrier_eV": "The Fermi level less the substrate's valence edge.", "work_of_separation_J_per_m2": "The energy to part the interface into two relaxed slabs, with the film still strained.", "shortest_distance_across_A": "The shortest distance between an atom of the substrate and one of the film.", "interface_dipole_eV": "How far joining raises the film's levels against the substrate's, from where a common vacuum level puts them.", "standard_errors": "Rough allowances for tied endings, a field in a slab, charge in r²SCAN's bands or a semimetal's gap on the k-mesh. They aren't statistical, and leave out the method's own error."}, "search": ["the learned potential PET-MAD, with D3's dispersion, relaxed 32 placings, and has a work of separation of 3.76 J/m² for this one, against its own bare slabs", "AgTcO₄ ends, before relaxing and in one cell of its face, in O₂, AgTc at 1.0 Å, O₂ at 1.9 Å, O₂ at 2.9 Å", "NbAs ends, before relaxing and in one cell of its face, in Nb, As at 1.0 Å, Nb at 2.9 Å"], "other_endings": [], "bonding": "shortest distance across 2.01 Å (Nb–O, the film's atom first); contacts within 1.17 times their covalent radii and 0.7 Å of both atoms' shortest: Nb–O 18.3 per nm² at 2.01–2.22 Å, Nb–Tc 1.8 per nm² at 2.61 Å", "structure": {"cell_A": [[5.227, 5.227, 0.0], [-5.227, 5.227, 0.0], [0.0, 0.0, 48.0]], "symbols": "O O Ag Tc O O O O Ag Tc O O O O Ag Tc O O O O Ag Tc O O O O Ag Tc O O O O Ag Tc O O O O Ag Tc O O O O Ag Tc O O O O Ag Tc O O O O Ag Tc O O O O Ag Tc O O O O Ag Tc O O O O Ag Tc O O O O Ag Tc O O O O Ag Tc O O O O Ag Tc O O As Nb As Nb As Nb As Nb As Nb As Nb As Nb As Nb As Nb As Nb As Nb As Nb As Nb As Nb As Nb As Nb As Nb As Nb As Nb As Nb", "substrate_atoms": 96, "positions_from_the_learned_potential_A": [[-1.47, 6.07, 6.96], [1.46, 4.39, 6.96], [-0.0, 2.61, 8.04], [-2.62, 5.23, 7.91], [-3.44, 6.43, 8.86], [3.44, 4.03, 8.86], [0.77, 4.01, 9.94], [-0.78, 6.45, 9.95], [2.61, 2.61, 10.83], [5.23, 5.23, 10.89], [4.01, 4.47, 11.85], [-4.01, 5.98, 11.85], [1.23, 3.34, 12.84], [-1.23, 7.11, 12.84], [-2.61, 5.23, 13.8], [0.0, 2.61, 13.8], [-0.73, 9.07, 14.77], [0.73, 1.39, 14.77], [-1.88, 6.61, 15.7], [1.88, 3.84, 15.7], [0.0, 0.0, 16.66], [2.61, 2.61, 16.66], [1.39, 1.88, 17.63], [-1.39, 8.57, 17.63], [-1.39, 5.96, 18.56], [1.39, 4.5, 18.56], [0.0, 2.61, 19.52], [-2.61, 5.23, 19.52], [-3.34, 6.45, 20.49], [3.34, 4.0, 20.49], [0.73, 4.0, 21.42], [-0.73, 6.45, 21.42], [2.61, 2.61, 22.39], [0.0, 0.0, 22.39], [4.0, 4.5, 23.35], [-4.0, 5.96, 23.35], [1.24, 3.36, 24.3], [-1.22, 7.1, 24.71], [-2.61, 5.21, 25.15], [0.08, 2.57, 25.3], [-0.15, 8.46, 26.96], [0.87, 1.32, 26.21], [-1.18, 6.6, 28.79], [2.54, 3.81, 27.07], [0.82, 0.91, 28.42], [-1.63, 8.36, 28.31], [1.95, 3.11, 29.5], [-0.48, 9.46, 29.41], [3.76, 6.07, 6.96], [-3.77, 4.39, 6.96], [-0.0, 7.84, 8.04], [2.61, 5.23, 7.91], [1.78, 6.43, 8.86], [-1.79, 4.03, 8.86], [0.77, 9.23, 9.94], [-0.78, 1.23, 9.95], [2.61, 7.84, 10.83], [-0.0, 5.23, 10.89], [-1.22, 4.47, 11.85], [1.22, 5.98, 11.85], [1.23, 8.57, 12.84], [-1.23, 1.88, 12.84], [2.61, 5.23, 13.8], [0.0, 7.84, 13.8], [-0.73, 3.84, 14.77], [0.73, 6.61, 14.77], [3.34, 6.61, 15.7], [-3.34, 3.84, 15.7], [0.0, 5.23, 16.66], [-2.61, 2.61, 16.66], [1.39, 7.11, 17.63], [-1.39, 3.34, 17.63], [3.84, 5.96, 18.56], [-3.84, 4.5, 18.56], [0.0, 7.84, 19.52], [2.61, 5.23, 19.52], [1.88, 6.45, 20.49], [-1.88, 4.0, 20.49], [0.73, 9.23, 21.42], [-0.73, 1.23, 21.42], [-2.61, 2.61, 22.39], [0.0, 5.23, 22.39], [-1.23, 4.5, 23.35], [1.23, 5.96, 23.35], [1.32, 8.48, 24.58], [-1.23, 1.87, 24.44], [2.86, 5.06, 25.21], [0.25, 7.51, 25.53], [-0.54, 3.71, 26.49], [1.0, 6.09, 26.16], [3.29, 6.93, 27.67], [-2.9, 4.61, 27.28], [1.5, 5.58, 28.49], [-1.86, 3.42, 28.03], [2.04, 8.39, 29.46], [-0.56, 4.04, 29.28], [-0.3, 9.49, 41.04], [1.79, 8.44, 39.98], [-3.95, 4.78, 37.98], [0.23, 7.92, 36.91], [1.79, 8.45, 34.93], [-0.29, 9.5, 33.83], [4.45, 5.92, 31.84], [3.32, 3.81, 30.83], [-1.35, 2.17, 41.04], [0.75, 1.13, 39.98], [0.23, 2.69, 37.98], [4.41, 5.83, 36.91], [0.75, 1.12, 34.93], [-1.34, 2.16, 33.87], [-1.83, 3.78, 31.95], [2.32, 6.97, 30.88], [1.79, 3.21, 41.04], [-1.34, 7.4, 39.98], [3.36, 3.74, 37.98], [-2.91, 6.88, 36.91], [-1.34, 7.42, 34.92], [1.79, 3.19, 33.82], [1.23, 4.84, 31.9], [0.28, 2.75, 30.72], [0.75, 6.35, 41.04], [2.84, 5.31, 39.98], [2.32, 6.88, 37.98], [1.27, 4.78, 36.91], [2.85, 5.28, 34.92], [0.76, 6.35, 33.88], [0.15, 7.84, 31.89], [-0.83, 5.76, 30.54], [-2.39, 5.31, 41.04], [-0.3, 4.26, 39.98], [-0.82, 5.83, 37.98], [-1.86, 3.74, 36.91], [-0.28, 4.25, 34.93], [-2.38, 5.31, 33.88], [-2.87, 6.76, 31.82], [-3.98, 4.64, 30.75]], "relaxed_positions_A": [[-1.47, 6.07, 6.96], [1.46, 4.39, 6.96], [-0.0, 2.61, 8.04], [-2.62, 5.23, 7.91], [-3.44, 6.43, 8.86], [3.44, 4.03, 8.86], [0.77, 4.01, 9.94], [-0.78, 6.45, 9.95], [2.61, 2.61, 10.83], [5.23, 5.23, 10.89], [4.01, 4.47, 11.85], [-4.01, 5.98, 11.85], [1.23, 3.34, 12.84], [-1.23, 7.11, 12.84], [-2.61, 5.23, 13.8], [0.0, 2.61, 13.8], [-0.73, 9.07, 14.77], [0.73, 1.39, 14.77], [-1.88, 6.61, 15.7], [1.88, 3.84, 15.7], [0.0, 0.0, 16.66], [2.61, 2.61, 16.66], [1.39, 1.88, 17.63], [-1.39, 8.57, 17.63], [-1.39, 5.96, 18.56], [1.39, 4.5, 18.56], [0.0, 2.61, 19.52], [-2.61, 5.23, 19.52], [-3.34, 6.45, 20.49], [3.34, 4.0, 20.49], [0.73, 4.0, 21.42], [-0.73, 6.45, 21.42], [2.61, 2.61, 22.39], [0.0, 0.0, 22.39], [4.0, 4.5, 23.35], [-4.0, 5.96, 23.35], [1.22, 3.31, 24.45], [-1.22, 7.16, 24.76], [-2.46, 5.15, 25.12], [0.12, 2.3, 25.35], [-0.13, 8.58, 27.0], [0.9, 0.96, 26.13], [-1.33, 6.86, 28.76], [2.5, 4.03, 27.16], [1.07, 1.32, 28.43], [-1.57, 8.68, 28.37], [1.93, 3.57, 29.58], [-0.49, 9.86, 29.48], [3.76, 6.07, 6.96], [-3.77, 4.39, 6.96], [-0.0, 7.84, 8.04], [2.61, 5.23, 7.91], [1.78, 6.43, 8.86], [-1.79, 4.03, 8.86], [0.77, 9.23, 9.94], [-0.78, 1.23, 9.95], [2.61, 7.84, 10.83], [-0.0, 5.23, 10.89], [-1.22, 4.47, 11.85], [1.22, 5.98, 11.85], [1.23, 8.57, 12.84], [-1.23, 1.88, 12.84], [2.61, 5.23, 13.8], [0.0, 7.84, 13.8], [-0.73, 3.84, 14.77], [0.73, 6.61, 14.77], [3.34, 6.61, 15.7], [-3.34, 3.84, 15.7], [0.0, 5.23, 16.66], [-2.61, 2.61, 16.66], [1.39, 7.11, 17.63], [-1.39, 3.34, 17.63], [3.84, 5.96, 18.56], [-3.84, 4.5, 18.56], [0.0, 7.84, 19.52], [2.61, 5.23, 19.52], [1.88, 6.45, 20.49], [-1.88, 4.0, 20.49], [0.73, 9.23, 21.42], [-0.73, 1.23, 21.42], [-2.61, 2.61, 22.39], [0.0, 5.23, 22.39], [-1.23, 4.5, 23.35], [1.23, 5.96, 23.35], [1.26, 8.6, 24.49], [-1.28, 1.83, 24.43], [2.79, 4.99, 25.17], [0.24, 7.67, 25.53], [-0.44, 3.1, 26.82], [1.13, 6.3, 26.12], [2.9, 6.83, 28.77], [-2.6, 4.48, 27.21], [1.05, 5.7, 28.32], [-1.78, 3.39, 28.27], [1.89, 8.93, 29.47], [-0.56, 4.48, 29.31], [-0.32, 9.87, 41.11], [1.77, 8.83, 40.05], [-3.97, 5.17, 38.05], [0.21, 8.3, 36.98], [1.76, 8.83, 34.99], [-0.31, 9.87, 33.86], [4.41, 6.31, 31.88], [3.35, 4.15, 30.87], [-1.37, 2.55, 41.11], [0.72, 1.51, 40.05], [0.21, 3.08, 38.05], [4.39, 6.21, 36.98], [0.73, 1.51, 34.98], [-1.36, 2.55, 33.93], [-1.85, 4.14, 31.98], [2.37, 7.38, 30.67], [1.77, 3.6, 41.11], [-1.37, 7.78, 40.05], [3.34, 4.12, 38.05], [-2.93, 7.26, 36.98], [-1.37, 7.8, 34.97], [1.77, 3.6, 33.84], [1.25, 5.3, 31.87], [0.26, 3.13, 30.74], [0.72, 6.73, 41.11], [2.81, 5.69, 40.05], [2.3, 7.26, 38.05], [1.25, 5.17, 36.98], [2.83, 5.67, 34.97], [0.73, 6.73, 33.93], [0.18, 8.17, 31.9], [-0.94, 6.12, 30.6], [-2.41, 5.69, 41.11], [-0.32, 4.64, 40.05], [-0.84, 6.21, 38.05], [-1.88, 4.12, 36.98], [-0.31, 4.64, 34.99], [-2.41, 5.69, 33.93], [-2.91, 7.17, 31.89], [-3.98, 5.07, 30.79]], "largest_force_eV_per_A": 0.13}, "notes_on_the_results": {"warnings": ["The Fermi level has reached r²SCAN's own conduction band, whose carriers hold it back, so the barriers are less sure. The edges are read just behind the relaxed atoms.", "The joined cell has rearranged, moving an atom of O in AgTcO₄ by 1.9 Å, and another search could end elsewhere.", "Alone, the slab of NbAs has rearranged, moving an atom of Nb by 2.1 Å. Its bare levels are that slab's, and the work is measured against it.", "The new slab is one more start, and not a search of the face's reconstructions, and the second joined cell is one more placing. A lower joined cell would have a higher work, and could have another line-up and dipole. The comparison with measurements had each search's own bare slabs and joined cell, so it doesn't test a work that is found this way."]}, "run_times": ["structure search with the learned potential PET-MAD and D3 (136 atoms): 351 s on 16 vCPUs (AMD EPYC).", "r²SCAN+rVV10 potentials and edges of a bulk crystal in our DFT code (12 atoms): 7 s on 16 vCPUs (AMD EPYC).", "HSE06 band edges of a bulk crystal in our DFT code (12 atoms): 22 s on 16 vCPUs (Intel Xeon).", "r²SCAN+rVV10 relaxation of a slab in our DFT code, 4 runs (40 to 136 atoms): 49 to 885 s each on 16 vCPUs (AMD EPYC, Intel Xeon).", "r²SCAN+rVV10 single point of a slab in our DFT code, 3 runs (40 to 136 atoms): 50 to 243 s each on 16 vCPUs (AMD EPYC, Intel Xeon).", "r²SCAN+rVV10 single point of a slab in our DFT code, 3 runs (96 to 136 atoms): 58 to 185 s each on 16 vCPUs (AMD EPYC).", "r²SCAN+rVV10 single point of a slab in our DFT code, 2 runs (40 atoms): 65 to 108 s each on 8 vCPUs (AMD EPYC, Intel Xeon).", "potentials and band edges of a bulk crystal in our DFT code, in r²SCAN+rVV10 (12 atoms): 14 s on 16 vCPUs (AMD EPYC).", "r²SCAN+rVV10 relaxation of a slab in our DFT code (40 atoms): 74 s on 8 vCPUs (AMD EPYC).", "search of a film's placings with the learned potential PET-MAD and D3 (136 atoms): 57 s on 16 vCPUs (AMD EPYC).", "r²SCAN+rVV10 relaxation of a slab in our DFT code (136 atoms): 484 s on 16 vCPUs (AMD EPYC).", "HSE06 band edges of AgTcO₄, at listed points and over the zone, in our DFT code (12 atoms): 28 s on 16 vCPUs (Intel Xeon)."]}